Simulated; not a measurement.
{"film": "amorphous In–Ga oxide (In:Ga = 1:5)", "defect": "an oxygen vacancy", "series": "Oxygen vacancies in amorphous In–Ga oxide (In:Ga = 1:5), from site to site", "method": "Plane-wave PAW DFT in our DFT code, at the one k-point (¼, ¼, ¼) and at the film's own fixed lattice. r²SCAN found the structures, with the middle of a smooth cutoff at 330 eV in the searches and then at 540 eV. HSE06, DD-PBE0 and HISS are single points at those structures, at 510 eV. DD-PBE0 has 1/ε∞ = 0.298 of exact exchange, by the film's calculated ε∞, and HISS is a double range-separated hybrid. An even number of electrons was relaxed without spin, and then tested for a lower magnetic state in r²SCAN, but in the hybrids only at saddles with a narrow gap. \"HSE06, relaxed\" is no single point, but has each structure converged again in HSE06. At each charge DFT relaxed starting structures about the site, and for a full shell that stayed there a learned potential proposed more. The lowest form at the site was taken, which needn't be the lowest in the cell. Where hops were searched, it then settled, step by step, into any lower minimum that it reaches with its electrons kept, either over less than 0.2 eV or, if that minimum is no hop away, by a way no higher than its lowest hop. Values are for the settled form unless they say otherwise. A vacancy lies at that O site of the perfect film which is left over when all O are matched to those by the least movement, so it can move while trapped electrons stay on some of the same metals. An ionised one often settles at another site, and its main level then includes that move. Annealing, which wasn't done, would let an ionised one find lower sites and the glass close up further about it, and so raise its levels. A hop moves an O or H by over 1.5 Å to another site, or changes what an H is bonded to. It keeps any trapped electrons at every minimum and saddle on its way, and in r²SCAN has a barrier back of at least 0.15 eV. Its barrier is r²SCAN's highest saddle over the start, with no zero-point energy or correction for images. Where it has several, those within 0.1 eV of that one were tested too, and some lower ones, as where its prefactor is large. Its rate adds the waiting time over any of them that lengthens the wait by a quarter or more in some method. An untested one may still be the slowest. A rate is along that one way, and counts no time in any minimum but the start. A hop's end may fall further. A single hop may be undone, so these aren't the activation energies of diffusion. Climbing-image nudged elastic bands (NEBs) ran towards the likeliest neighbouring minima. A saddle was sought at each hump, and any that converged was relaxed down both sides, until saddles, or NEBs with no hump, joined the two ends, or a few rounds had run. The lowest hops found are given, with each sort of end in turn. Rates are from harmonic transition-state theory with quantum modes and no thermal expansion, times Skodje and Truhlar's tunnelling factor for a parabolic barrier. A prefactor is one saddle's rate divided by exp(−barrier/kT), so it includes the zero-point energy, which the barrier leaves out. Every method's rate has r²SCAN's prefactor, in which any other mode within 15 cm⁻¹ of zero counts as 15. The modes are the whole cell's, at the lower cutoff. Structures and charges are r²SCAN's. In, Ga and Zn count as bonded to O within 2.65, 2.35 and 2.5 Å, and to H within 2.45, 2.2 and 2.25. A bond to O is broken or made if it passes that by 0.15 Å on both sides. Coordinates are in Å from the O, the vacant site, the H or the middle of two H.", "film's_making": "The film is modelled by 8 cubic, periodic and stoichiometric cells of 180 atoms, with no surface and no hydrogen of their own. A learned potential cooled each from a melt, at 10 K/ps from 1,900 to 700 K, at no pressure. r²SCAN relaxed the cells to zero pressure, though a cube keeps a shear stress of about 1 GPa, and aged them: it put a vacancy (neutral, and +2) or a proton at each O, or a hydride beside each metal atom, relaxed, undid that and relaxed again, and kept any form that was over 0.04 eV lower with no O–O or metal–metal bond. A wider search can still find lower ones. A sputtered or ALD film isn't made so, and its structure may differ.", "known_errors": "At 34 sites r²SCAN's search was repeated with twice the effort and another seed. Of their 50 lowest barriers, 37 stayed within 0.05 eV. The rest moved by a median of 24%, and three several-fold, mostly as the defect began in another form. At the full cutoff and with opposite finite differences, 12 hops' r²SCAN prefactors moved by 0.08 of a decade (root mean square; 20%), but the harmonic approximation itself wasn't tested. Converged again in cells eight times as large, in r²SCAN at the lower cutoff, 61 barriers moved by 0.10 eV (root mean square; 12% of their mean), and most where the defect rearranges the film widely. Nine more had saddles whose filled level lay over r²SCAN's conduction edge or within 0.3 eV of it, and at least four of those ionised. Even with their electrons kept at the defect, the nine fell by 25% on average (17% in HSE06 at those structures), and two by over 75%. At the same structures, 31 r²SCAN barriers differed in VASP by 0.05 eV (root mean square; 6%). Against the RPA at the same structures, 36 barriers of defects with H were on average 12% lower in r²SCAN, and 7 to 8% in HSE06 and DD-PBE0, while HISS's scattered by 12%. For 24 of bare vacancies, the root mean square difference was 5% in HSE06 and DD-PBE0, 10% in r²SCAN and 14% in HISS. ", "lab_check": "We found no measured barrier or rate that is known to be this defect's, so these values are unchecked. Models of films' anneals and transistors' drift that were built on like calculations have missed their tests against measurements.", "cell": {"atoms": "In12 Ga60 O108", "side_Å": 12.94, "film's_density_g/cm³": 5.5}, "site": "cell 7, site 80 (Ga3), an O that was chosen at random, apart from its cell's others", "charges": [{"charge": "+2", "start": {"vacant_O_site_in_the_perfect_film,_which_isn't_the_chosen_one": {"its_metals_(and_how_many_O_each_has)": "Ga at 1.98 Å (5 O), Ga at 1.99 Å (5 O), In at 2.08 Å (4 O)", "Bader_charge_e": -1.32, "electron's_potential_energy_over_the_mean_at_O_eV": 0.66}}, "search": "21 relaxations at neighbouring places, 37 NEBs and 53 saddles, after pooling with another search in this cell", "hops": [{"hop": "the vacancy moves", "saddles_on_the_way": 2, "film's_change": {"furthest_move": "O by 1.97 Å", "move_over_0.5_Å": "3 O and 1 In", "bonds_broken": "1 In–O and 3 Ga–O", "bonds_made": "1 In–O and 2 Ga–O"}, "saddle": {"its_unstable_mode_moves_most": "O", "moving_O's_metals": "Ga at 1.76 Å (4 O), Ga at 1.84 Å (5 O)", "atoms_within_3.5_Å_of_the_moving_O_xyz": "O 0.00 0.00 0.00; Ga 0.55 -1.62 -0.43; Ga 0.11 1.84 0.06; O -1.20 1.76 1.59; O -1.50 1.95 -1.03; Ga -1.40 0.02 2.27; O 2.39 0.60 -1.60; O -2.72 -0.39 1.03; O -0.33 -2.88 0.58; O 2.36 -1.89 -0.17; Ga -2.78 1.29 0.19; O 1.52 2.44 1.21; In -1.82 0.44 -2.52; O -0.46 -1.38 2.91; Ga 1.35 -0.01 -3.02; O 0.01 -2.79 -1.82; O 2.38 -0.28 2.36; O -0.30 -0.66 -3.33; O 1.01 3.08 -1.26", "imaginary_wavenumber_cm⁻¹": 104}, "end": {"metals_about_the_emptied_site": "Ga3"}, "end_over_the_start_eV": {"r²SCAN": 0.27, "HSE06": 0.31, "DD-PBE0": 0.33, "HISS": 0.38, "HSE06, relaxed": 0.31}, "barrier_eV": {"r²SCAN": 0.83, "HSE06": 0.87, "DD-PBE0": 0.88, "HISS": 0.91, "HSE06, relaxed": 0.87}, "barrier's_range_across_methods": {"eV": 0.08, "percent_of_their_mean": 9}, "zero-point_change_eV": -0.03, "other_saddles_that_slow_it": [{"over_r²SCAN's_highest_eV": {"r²SCAN": -0.09, "HSE06": -0.07, "DD-PBE0": -0.06, "HISS": -0.04}, "imaginary_wavenumber_cm⁻¹": 97, "zero-point_change_eV": -0.03, "prefactor_THz": {"100 °C": 27.0, "250 °C": 27.0, "400 °C": 27.0}}], "rates": {"100 °C": {"prefactor_THz": 63.0, "log10_of_the_rate_per_second": {"r²SCAN": 2.5, "HSE06": 2.0, "DD-PBE0": 1.8, "HISS": 1.3, "HSE06, relaxed": 2.0}, "range_in_decades": 1.2}, "250 °C": {"prefactor_THz": 65.0, "log10_of_the_rate_per_second": {"r²SCAN": 5.7, "HSE06": 5.3, "DD-PBE0": 5.1, "HISS": 4.7, "HSE06, relaxed": 5.3}, "range_in_decades": 0.9}, "400 °C": {"prefactor_THz": 66.0, "log10_of_the_rate_per_second": {"r²SCAN": 7.4, "HSE06": 7.1, "DD-PBE0": 7.0, "HISS": 6.6, "HSE06, relaxed": 7.1}, "range_in_decades": 0.7}}, "notes": ["Its rates count the other saddle given too, while the barrier and the prefactor beside them are those of r²SCAN's highest alone. A height over it is from single points at both saddles, as the search left them, with spin tested only at a narrow gap. Relaxed HSE06 takes HSE06's."]}, {"hop": "the vacancy moves", "saddles_on_the_way": 2, "at_the_highest": "a rearrangement on the way", "film's_change": {"furthest_move": "O by 1.81 Å", "move_over_0.5_Å": "5 O, 1 In and 1 Ga", "bonds_broken": "1 In–O and 3 Ga–O", "bonds_made": "1 In–O and 3 Ga–O"}, "saddle": {"its_unstable_mode_moves_most": "O", "moving_O's_metals": "Ga at 1.79 Å (4 O), Ga at 1.88 Å (6 O)", "atoms_within_3.5_Å_of_the_moving_O_xyz": "O 0.00 0.00 0.00; Ga 0.70 1.14 1.20; Ga -1.64 -0.68 -0.62; Ga 0.31 -1.98 1.53; O -0.53 -1.76 -1.92; In 0.28 2.09 -1.72; O 0.63 2.74 0.19; O 1.92 -1.97 0.74; O -2.20 1.29 -1.30; O -0.44 -0.78 2.74; O -1.12 -2.69 0.45; O -2.81 -0.39 0.90; O 2.51 0.92 1.62; O -0.07 2.07 2.54; O 2.24 -1.16 -2.23; O -0.52 0.89 -3.27", "imaginary_wavenumber_cm⁻¹": 133}, "end": {"metals_about_the_emptied_site": "InGa2"}, "end_over_the_start_eV": {"r²SCAN": 0.7, "HSE06": 0.75, "DD-PBE0": 0.78, "HISS": 0.89, "HSE06, relaxed": 0.74}, "barrier_eV": {"r²SCAN": 0.85, "HSE06": 0.93, "DD-PBE0": 0.97, "HISS": 1.06, "HSE06, relaxed": 0.93}, "barrier's_range_across_methods": {"eV": 0.22, "percent_of_their_mean": 23}, "zero-point_change_eV": -0.06, "other_saddles_that_slow_it": [{"over_r²SCAN's_highest_eV": {"r²SCAN": -0.1, "HSE06": -0.14, "DD-PBE0": -0.15, "HISS": -0.19}, "imaginary_wavenumber_cm⁻¹": 97, "zero-point_change_eV": -0.03, "prefactor_THz": {"100 °C": 27.0, "250 °C": 27.0, "400 °C": 27.0}}], "rates": {"100 °C": {"prefactor_THz": 380.0, "log10_of_the_rate_per_second": {"r²SCAN": 2.9, "HSE06": 1.9, "DD-PBE0": 1.4, "HISS": 0.2, "HSE06, relaxed": 1.9}, "range_in_decades": 2.7}, "250 °C": {"prefactor_THz": 350.0, "log10_of_the_rate_per_second": {"r²SCAN": 6.0, "HSE06": 5.3, "DD-PBE0": 5.0, "HISS": 4.2, "HSE06, relaxed": 5.4}, "range_in_decades": 1.8}, "400 °C": {"prefactor_THz": 330.0, "log10_of_the_rate_per_second": {"r²SCAN": 7.7, "HSE06": 7.2, "DD-PBE0": 7.0, "HISS": 6.4, "HSE06, relaxed": 7.2}, "range_in_decades": 1.3}}, "notes": ["Its rates count the other saddle given too, while the barrier and the prefactor beside them are those of r²SCAN's highest alone. A height over it is from single points at both saddles, as the search left them, with spin tested only at a narrow gap. Relaxed HSE06 takes HSE06's."]}, {"hop": "the vacancy moves", "saddles_on_the_way": 3, "film's_change": {"furthest_move": "O by 2.07 Å", "move_over_0.5_Å": "3 O, 1 In and 1 Ga", "bonds_broken": "3 In–O and 3 Ga–O", "bonds_made": "1 In–O and 2 Ga–O"}, "saddle": {"its_unstable_mode_moves_most": "O", "moving_O's_metals": "Ga at 1.77 Å (4 O), Ga at 1.88 Å (5 O), Ga at 2.27 Å (5 O)", "atoms_within_3.5_Å_of_the_moving_O_xyz": "O 0.00 0.00 0.00; Ga 0.03 1.25 1.26; Ga -0.44 -1.82 0.21; Ga 0.07 -0.03 -2.27; O 0.33 -1.74 -1.64; O 1.78 0.74 -1.74; Ga 2.57 -0.59 -0.68; O -0.96 -1.63 2.07; O 0.24 2.85 0.36; O -1.39 1.08 2.42; O -2.26 -2.05 -0.22; O 1.40 1.65 2.45; O -1.39 0.96 -2.82; Ga 1.76 2.53 -1.15; O 2.64 -1.91 0.64", "imaginary_wavenumber_cm⁻¹": 123}, "end": {"metals_about_the_emptied_site": "Ga3"}, "end_over_the_start_eV": {"r²SCAN": 0.7, "HSE06": 0.77, "DD-PBE0": 0.85, "HISS": 0.99, "HSE06, relaxed": 0.75}, "barrier_eV": {"r²SCAN": 0.92, "HSE06": 0.96, "DD-PBE0": 1.02, "HISS": 1.13, "HSE06, relaxed": 0.94}, "barrier's_range_across_methods": {"eV": 0.21, "percent_of_their_mean": 21}, "zero-point_change_eV": -0.06, "rates": {"100 °C": {"prefactor_THz": 62.0, "log10_of_the_rate_per_second": {"r²SCAN": 1.4, "HSE06": 0.8, "DD-PBE0": -0.1, "HISS": -1.4, "HSE06, relaxed": 1.0}, "range_in_decades": 2.8}, "250 °C": {"prefactor_THz": 49.0, "log10_of_the_rate_per_second": {"r²SCAN": 4.9, "HSE06": 4.5, "DD-PBE0": 3.8, "HISS": 2.8, "HSE06, relaxed": 4.6}, "range_in_decades": 2.0}, "400 °C": {"prefactor_THz": 44.0, "log10_of_the_rate_per_second": {"r²SCAN": 6.8, "HSE06": 6.5, "DD-PBE0": 6.0, "HISS": 5.2, "HSE06, relaxed": 6.6}, "range_in_decades": 1.6}}}]}, {"charge": "0", "start": {"vacant_O_site_in_the_perfect_film": {"its_metals_(and_how_many_O_each_has)": "Ga at 1.85 Å (4 O), Ga at 1.89 Å (5 O), Ga at 1.95 Å (5 O)", "Bader_charge_e": -1.32, "electron's_potential_energy_over_the_mean_at_O_eV": 0.39}, "trapped_electrons": {"of_the_highest_filled_level": "Ga with 3 O has 20% (and gains 0.68 e), Ga with 3 O has 19% (and gains 0.60 e)", "closest_of_those_metals": "Ga–Ga at 2.42 Å, against 3.54 in the perfect film"}}, "search": "13 relaxations at neighbouring places, 22 NEBs and 27 saddles", "ionising": "It can give electrons to the conduction band. In r²SCAN the lowest such way found has its top 1.34 eV over the start. That is only an upper bound, and has no rate, since the band lies well over its true edge at this k-point. That way is lower than any hop that was found at this charge, so in r²SCAN it would probably ionise first.", "hops": [{"hop": "the vacancy moves", "saddles_on_the_way": 2, "film's_change": {"furthest_move": "O by 3.24 Å", "move_over_0.5_Å": "8 O, 2 Ga and 1 In", "bonds_broken": "5 In–O and 4 Ga–O", "bonds_made": "10 Ga–O"}, "saddle": {"its_unstable_mode_moves_most": "O", "moving_O's_metals": "Ga at 1.81 Å (4 O), Ga at 2.06 Å (3 O), In at 2.26 Å (5 O)", "atoms_within_3.5_Å_of_the_moving_O_xyz": "O 0.00 0.00 0.00; Ga 1.07 1.25 0.76; Ga -1.65 1.13 -0.51; In 1.05 -2.00 0.07; O 2.26 -0.66 -1.19; O -0.03 1.69 2.25; O -2.73 -0.30 -0.98; O -0.91 -1.66 2.55; O -0.17 0.05 -3.18; O -0.69 -3.11 0.15; Ga 1.60 -0.12 -2.84; O 2.97 1.10 1.03", "imaginary_wavenumber_cm⁻¹": 221}, "end": {"trapped_electrons": {"of_the_highest_filled_level": "In with 3 O has 38% (and gains 0.97 e)"}, "metals_about_the_emptied_site": "InGa2"}, "end_over_the_start_eV": {"r²SCAN": -0.13, "HSE06": -0.07, "DD-PBE0": 0.03, "HISS": 0.36, "HSE06, relaxed": -0.07}, "barrier_eV": {"r²SCAN": 2.04, "HSE06": 2.44, "DD-PBE0": 2.78, "HISS": 3.46, "HSE06, relaxed": 2.43}, "barrier's_range_across_methods": {"eV": 1.42, "percent_of_their_mean": 54}, "zero-point_change_eV": -0.2, "rates": {"100 °C": {"prefactor_THz": 31000.0, "log10_of_the_rate_per_second": {"DD-PBE0": -21.1, "HISS": -30.2}, "range_in_decades": 9.1}, "250 °C": {"prefactor_THz": 13000.0, "log10_of_the_rate_per_second": {"DD-PBE0": -10.7, "HISS": -17.2}, "range_in_decades": 6.5}, "400 °C": {"prefactor_THz": 8500.0, "log10_of_the_rate_per_second": {"DD-PBE0": -4.9, "HISS": -10.0}, "range_in_decades": 5.1}}, "notes": ["At the saddle, in r²SCAN, HSE06 and relaxed HSE06, the highest filled level lies over the conduction edge or within 0.3 eV of it, so in a larger cell the band may take its electrons.", "Its prefactor is unusually large, as the modes are much softer at the saddle. The harmonic rate may be too high, or another of its saddles may limit it."]}]}], "note_on_the_runs": "A run of rough relaxations has up to four, with the time of all and the steps of the longest.", "run_times": ["rough r²SCAN relaxations of a search, in our DFT code, 11 runs (179 atoms): 93 to 1,478 s each on 4 vCPUs (AMD EPYC, Intel Xeon).", "rough r²SCAN bands, with their saddles and descents, in our DFT code, 42 runs (179 atoms): 710 to 8,742 s each on 4 vCPUs (AMD EPYC, Intel Xeon).", "r²SCAN saddle search and single point, in our DFT code, 7 runs (179 atoms): 223 to 1,491 s each on 8 vCPUs (AMD EPYC, AMD EPYC 9755, Intel Xeon).", "a rough r²SCAN saddle and its descents, in our DFT code, 4 runs (179 atoms): 279 to 464 s each on 4 vCPUs (AMD EPYC 9755).", "rough r²SCAN bands, with their saddles and descents, in our DFT code, 17 runs (179 atoms): 258 to 1,097 s each on 8 vCPUs (AMD EPYC, AMD EPYC 9755, Intel Xeon).", "single points in HSE06, DD-PBE0, HISS, with the search for lower states, in our DFT code, 8 runs (179 atoms): 39 to 130 s each on one H100.", "HSE06 saddle search and single point, in our DFT code, 4 runs (179 atoms): 27 to 45 s each on one H100.", "r²SCAN relaxation and single point, in our DFT code, 4 runs (179 atoms): 359 to 1,138 s each on 8 vCPUs (AMD EPYC 9755, Intel Xeon).", "HSE06 relaxation and single point, in our DFT code, 4 runs (179 atoms): 22 to 39 s each on one H100.", "the whole cell's rough r²SCAN force constants, by finite differences, in our DFT code, 7 runs (179 atoms): 190 to 286 s each on one H100.", "single points in r²SCAN, HSE06, DD-PBE0, HISS, with the search for lower states, in our DFT code, 3 runs (179 atoms): 41 to 60 s each on one H100."]}